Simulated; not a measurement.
{"material": "Fm-3m NdTe(100) on R-3m BaGeF₆(10-10)", "family": "metals on semiconductors and insulators", "design": {"substrate": "BaGeF6", "film": "NdTe", "fit": 1}, "method": "One abrupt interface between two stoichiometric slabs in vacuum, at 0 K, with the film strained to the substrate. Indices are on the axes of each space group's standard setting. Each crystal was relaxed beforehand in r²SCAN+rVV10 in VASP. The learned potential PET-MAD ranked its faces and endings, and with D3 chose the arrangement, and but for magnetic metals and some other magnets set the film's thinning and inner displacements and each slab's far face, which DFT holds as they are. r²SCAN+rVV10 in our DFT code (PAW, 480 eV, dipole correction) relaxed up to 6 Å on each side of the interface, and the same atoms of each slab alone, for up to three pairs of endings. The values are those of the pair with the highest work of separation less the cost of its two cuts, which is the potential's less what the bare slabs gain in DFT. Band edges are those of the unstrained bulk crystals in HSE06, plus any spin–orbit shift from r²SCAN in VASP, lined up by the atoms' potentials in each slab's middle, and followed to the interface along any field there.", "check_against_measurements": {"summary": "The barriers were compared with published measurements on 249 pairs, whatever face was measured and with a pair's two barriers related by its measured gap, and were 0.45 eV off for electrons and 0.53 for holes (root mean square), with the largest misses on wide gaps. Their differences between two substrates under one metal beat predicting none, though for electrons only narrowly without the gaps of over 5 eV, but those between two metals on one substrate didn't: they were 0.44 eV off against 0.38, though 70% of those measured at 0.2 eV or more had the right sign. The works were compared with those of 62 pairs, mostly from liquid drops on ceramics or glass and then raised by 28% (the median by which the solid metals' calculated surface energies exceed their liquids' measured surface tensions), and were 0.76 J/m² too high on average, most of all on nitrides, SiC and diamond, and their differences were worse than predicting none (1.04 against 0.54 J/m²). The dipole is unchecked. Where two metals' barriers were calculated to differ by 0.65 eV or more, the measured difference was typically a third of that, so a ranking of metals is the calculation's, and may not hold in real contacts. The 25 electron barriers that were calculated at 0.6 eV or less, with 1.5 eV or more for holes, were 0.5 eV too low on average. About a fifth of the library was added after this comparison: most of its magnets, ordered alloys and semimetals, every crystal of over 24 atoms, and those with Pr, Nd or a noble gas. Eleven electron barriers with those metals, seven of them Cr's, were then 0.77 eV off, or 0.43 without Cr on BN, which was 2.2 eV too low. Three more were stopped unfinished.", "properties": {"electron barrier": {"bar": "missed, with an error in a change of substrate of 0.63 eV, against a bar of 0.40 and 1.31 for predicting no change", "least_change_taken_as_resolved": "0.65 eV"}, "hole barrier": {"bar": "missed, with an error in a change of substrate of 0.80 eV, against a bar of 0.40 and 1.71 for predicting no change", "least_change_taken_as_resolved": "0.8 eV"}}, "failed": {"a barrier's change between two metals on one substrate": "an error of 0.44 eV, against a bar of 0.40 and 0.38 for predicting no change", "work of separation": "an error in a change of 1.04 J/m², against a bar of 0.45 and 0.54 for predicting no change"}}, "known_limit": "Against measurements of liquid metals on crystals with a gap, this method's works of separation did worse than predicting no change. They are those of ideal, clean faces, and can be many times the measured ones, above all on diamond, SiC and nitrides.", "warnings": ["The 4f electrons of Nd are held in the core, as for a trivalent atom, by pslibrary's PAW files with an added f projector that was set by agreement with VASP.", "Nothing tests how far the two crystals would react in time, or whether this interface could be grown. Other faces, endings or oxygen contents can give very different values."], "caution": "Some of these results are doubtful; see the notes after them.", "substrate": {"formula": "BaGeF6", "space_group": "R-3m", "lattice_lengths_A": [7.271, 7.271, 7.058], "face": "(10-10)", "cells_in_the_ending": 1, "outer_planes_before_relaxing": "F, F₂ at 0.7 Å, BaGe at 1.4 Å, F₃ at 2.1 Å (the cut goes through a plane of F₃, and leaves it partly filled, with F)", "on_the_relaxed_bare_face": "each element's outermost atom lies at a depth of 0.0 Å for F, 1.3 Å for Ge and 1.5 Å for Ba", "hse06_gap_eV": 8.56, "r2scan_rvv10_gap_without_spin_orbit_coupling_eV": 7.0, "spin_orbit_coupling_included": true, "bare_ionisation_energy_eV": 10.78, "bare_electron_affinity_eV": 2.23}, "film": {"formula": "NdTe", "space_group": "Fm-3m", "lattice_lengths_A": [6.339, 6.339, 6.339], "face": "(100)", "cells_in_the_ending": 1, "outer_planes_before_relaxing": "NdTe, NdTe at 3.2 Å", "on_the_relaxed_bare_face": "each element's outermost atom lies at a depth of 0.0 Å for Te and 0.5 Å for Nd", "note": "The lattice lengths are the unstrained crystal's, and the bare levels the strained film's.", "bare_work_function_eV": 3.0}, "fit": "5 cells of NdTe(100) on 2 of BaGeF₆(10-10), with [031] along [1-213], in 102.6 Å² and 184 atoms; the film is strained by +2.6% and −0.4% in the plane and +0.0% along its normal", "values": {"electron_barrier_eV": 0.42, "hole_barrier_eV": 8.13, "work_of_separation_J_per_m2": 0.28, "shortest_distance_across_A": 2.63, "interface_dipole_eV": 0.35}, "standard_errors": {"electron_barrier_eV": 0.2, "hole_barrier_eV": 0.2, "interface_dipole_eV": 0.2}, "definitions": {"electron_barrier_eV": "The substrate's conduction edge less the Fermi level.", "hole_barrier_eV": "The Fermi level less the substrate's valence edge.", "work_of_separation_J_per_m2": "The energy to part the interface into two relaxed slabs, with the film still strained.", "shortest_distance_across_A": "The shortest distance between an atom of the substrate and one of the film.", "interface_dipole_eV": "How far joining raises the film's levels against the substrate's, from where a common vacuum level puts them.", "standard_errors": "Rough allowances for tied endings, a field in a slab, charge in r²SCAN's bands or a semimetal's gap on the k-mesh. They aren't statistical, and leave out the method's own error."}, "search": ["the learned potential PET-MAD, with D3's dispersion, relaxed 32 placings, and has a work of separation of 0.68 J/m² for this one", "BaGeF₆ ends, before relaxing and in one cell of its face, in F, F₂ at 0.7 Å, BaGe at 1.4 Å, F₃ at 2.1 Å (the cut goes through a plane of F₃, and leaves it partly filled, with F)", "NdTe ends, before relaxing and in one cell of its face, in NdTe, NdTe at 3.2 Å", "the potential has no spin, and was given La in place of Nd"], "other_endings": [], "bonding": "shortest distance across 2.63 Å (Nd–F, the film's atom first); contacts within 1.17 times their covalent radii and 0.7 Å of both atoms' shortest: Nd–F 3.9 per nm² at 2.63–2.78 Å, Te–Ba 1.0 per nm² at 3.73 Å", "structure": {"cell_A": [[7.058, 7.271, 0.0], [-7.058, 7.271, 0.0], [0.0, 0.0, 46.08]], "symbols": "F F F Ba Ge F F F F F F Ba Ge F F F F F F Ba Ge F F F F F F Ba Ge F F F F F F Ba Ge F F F F F F Ba Ge F F F F F F Ba Ge F F F F F F Ba Ge F F F F F F Ba Ge F F F F F F Ba Ge F F F F F F Ba Ge F F F F F F Ba Ge F F F F F F Ba Ge F F F F F F Ba Ge F F F F F F Ba Ge F F F F F F Ba Ge F F F F F F Ba Ge F F F F F F Ba Ge F F F Nd Te Nd Te Nd Te Nd Te Nd Te Nd Te Nd Te Nd Te Nd Te Nd Te Nd Te Nd Te Nd Te Nd Te Nd Te Nd Te Nd Te Nd Te Nd Te Nd Te", "substrate_atoms": 144, "positions_from_the_learned_potential_A": [[-2.4, 7.27, 7.02], [-0.12, 8.51, 7.7], [-0.11, 13.32, 7.69], [-4.8, 7.27, 8.56], [-1.22, 7.27, 8.37], [0.05, 3.64, 9.17], [4.77, 5.99, 9.13], [-2.3, 8.54, 9.14], [2.27, 4.87, 9.73], [2.27, 2.41, 9.72], [-0.19, 7.27, 9.89], [-2.29, 10.91, 10.56], [1.19, 3.64, 10.51], [-4.62, 7.27, 11.25], [0.18, 2.38, 11.31], [0.18, 4.9, 11.32], [-2.46, 8.52, 11.96], [4.6, 6.03, 11.96], [2.34, 3.64, 11.91], [7.04, 7.27, 12.65], [-3.53, 7.27, 12.7], [-2.26, 10.91, 13.34], [2.45, 6.02, 13.41], [-4.61, 8.52, 13.41], [-0.1, 12.16, 14.06], [-0.1, 9.65, 14.06], [-2.45, 7.27, 14.14], [2.35, 3.64, 14.79], [-1.18, 10.91, 14.79], [-6.96, 7.27, 15.44], [-2.26, 9.65, 15.51], [-2.26, 12.16, 15.51], [-4.8, 8.52, 16.16], [2.26, 6.02, 16.16], [-0.1, 10.91, 16.23], [-2.35, 7.27, 16.89], [-5.88, 7.27, 16.89], [2.45, 3.64, 17.54], [0.1, 6.02, 17.61], [0.1, 1.25, 17.61], [4.61, 4.89, 18.26], [-2.45, 9.65, 18.26], [-4.8, 7.27, 18.33], [-0.0, 3.64, 18.98], [3.53, 3.64, 18.98], [-2.26, 7.27, 19.64], [-4.61, 9.65, 19.71], [2.45, 4.89, 19.71], [-0.1, 8.52, 20.36], [-0.1, 13.29, 20.36], [-2.45, 10.91, 20.43], [-4.69, 7.27, 20.94], [-1.17, 7.27, 21.06], [0.02, 3.64, 21.92], [4.83, 6.04, 21.84], [-2.23, 8.52, 21.82], [2.17, 4.91, 22.57], [2.13, 2.33, 22.58], [-0.05, 7.28, 22.52], [-2.46, 10.91, 23.08], [1.13, 3.64, 23.32], [-4.41, 6.73, 24.28], [-0.0, 2.43, 24.1], [0.04, 4.89, 24.1], [-2.55, 8.52, 24.53], [4.71, 6.08, 24.63], [2.23, 3.62, 24.71], [-6.96, 7.28, 25.04], [-3.43, 7.39, 25.61], [2.58, 5.87, 26.08], [-4.78, 8.48, 25.99], [4.95, 6.87, 26.96], [4.66, 7.27, 7.02], [-0.12, 1.23, 7.7], [-0.11, 6.05, 7.69], [2.26, 7.27, 8.56], [5.84, 7.27, 8.37], [0.05, 10.91, 9.17], [-2.29, 5.99, 9.13], [4.76, 8.54, 9.14], [2.27, 12.14, 9.73], [2.27, 9.68, 9.72], [6.87, 7.27, 9.89], [-2.29, 3.64, 10.56], [1.19, 10.91, 10.51], [2.44, 7.27, 11.25], [0.18, 9.65, 11.31], [0.18, 12.17, 11.32], [4.59, 8.52, 11.96], [-2.46, 6.03, 11.96], [2.34, 10.91, 11.91], [-0.02, 7.27, 12.65], [3.52, 7.27, 12.7], [-2.26, 3.64, 13.34], [-4.61, 6.02, 13.41], [2.45, 8.52, 13.41], [-0.1, 4.89, 14.06], [-0.1, 2.38, 14.06], [4.61, 7.27, 14.14], [2.35, 10.91, 14.79], [-1.18, 3.64, 14.79], [0.1, 7.27, 15.44], [-2.26, 2.38, 15.51], [-2.26, 4.89, 15.51], [2.26, 8.52, 16.16], [-4.8, 6.02, 16.16], [-0.1, 3.64, 16.23], [4.71, 7.27, 16.89], [1.18, 7.27, 16.89], [2.45, 10.91, 17.54], [0.1, 13.29, 17.61], [0.1, 8.52, 17.61], [-2.45, 4.89, 18.26], [4.61, 9.65, 18.26], [2.26, 7.27, 18.33], [-0.0, 10.91, 18.98], [-3.53, 3.64, 18.98], [4.8, 7.27, 19.64], [2.45, 9.65, 19.71], [-4.61, 4.89, 19.71], [-0.1, 1.25, 20.36], [-0.1, 6.02, 20.36], [-2.45, 3.64, 20.43], [2.36, 7.27, 20.94], [5.89, 7.27, 21.05], [-0.01, 10.89, 21.93], [-2.22, 6.04, 21.89], [4.85, 8.5, 21.88], [2.18, 12.13, 22.48], [2.15, 9.6, 22.52], [7.02, 7.26, 22.5], [-2.44, 3.63, 23.08], [1.16, 10.9, 23.29], [2.62, 7.53, 24.2], [0.07, 9.69, 24.13], [0.11, 12.14, 24.1], [4.7, 8.59, 25.18], [-2.14, 6.16, 25.34], [2.31, 10.89, 24.66], [0.18, 7.29, 25.09], [3.67, 7.18, 25.61], [-4.09, 6.16, 26.82], [2.59, 8.2, 26.73], [-2.48, 8.24, 26.96], [-5.26, 8.05, 38.63], [0.38, 3.69, 39.06], [0.38, 3.69, 35.71], [-5.27, 8.05, 35.54], [-5.28, 8.02, 32.37], [0.36, 3.68, 32.53], [0.4, 3.65, 29.46], [-5.42, 8.06, 29.13], [-1.03, 6.6, 38.63], [-2.44, 9.5, 39.06], [-2.45, 9.51, 35.71], [-1.03, 6.6, 35.54], [-1.04, 6.62, 32.31], [-2.46, 9.51, 32.42], [-2.45, 9.36, 29.24], [-0.88, 6.51, 29.02], [0.38, 10.96, 38.63], [6.03, 6.59, 39.06], [6.02, 6.6, 35.71], [0.38, 10.96, 35.54], [0.37, 10.94, 32.31], [6.04, 6.56, 32.49], [5.87, 6.63, 29.37], [0.35, 10.96, 28.98], [4.62, 9.5, 38.63], [-3.85, 5.14, 39.06], [-3.86, 5.14, 35.71], [4.61, 9.51, 35.54], [4.6, 9.44, 32.36], [-3.85, 5.11, 32.39], [-3.87, 5.24, 29.17], [4.63, 9.64, 29.07], [3.21, 5.14, 38.63], [1.79, 8.05, 39.06], [1.79, 8.05, 35.71], [3.2, 5.14, 35.54], [3.19, 5.18, 32.38], [1.76, 8.05, 32.45], [1.91, 8.03, 29.28], [3.19, 4.99, 29.13]], "relaxed_positions_A": [[-2.4, 7.27, 7.02], [-0.12, 8.51, 7.7], [-0.11, 13.32, 7.69], [-4.8, 7.27, 8.56], [-1.22, 7.27, 8.37], [0.05, 3.64, 9.17], [4.77, 5.99, 9.13], [-2.3, 8.54, 9.14], [2.27, 4.87, 9.73], [2.27, 2.41, 9.72], [-0.19, 7.27, 9.89], [-2.29, 10.91, 10.56], [1.19, 3.64, 10.51], [-4.62, 7.27, 11.25], [0.18, 2.38, 11.31], [0.18, 4.9, 11.32], [-2.46, 8.52, 11.96], [4.6, 6.03, 11.96], [2.34, 3.64, 11.91], [7.04, 7.27, 12.65], [-3.53, 7.27, 12.7], [-2.26, 10.91, 13.34], [2.45, 6.02, 13.41], [-4.61, 8.52, 13.41], [-0.1, 12.16, 14.06], [-0.1, 9.65, 14.06], [-2.45, 7.27, 14.14], [2.35, 3.64, 14.79], [-1.18, 10.91, 14.79], [-6.96, 7.27, 15.44], [-2.26, 9.65, 15.51], [-2.26, 12.16, 15.51], [-4.8, 8.52, 16.16], [2.26, 6.02, 16.16], [-0.1, 10.91, 16.23], [-2.35, 7.27, 16.89], [-5.88, 7.27, 16.89], [2.45, 3.64, 17.54], [0.1, 6.02, 17.61], [0.1, 1.25, 17.61], [4.61, 4.89, 18.26], [-2.45, 9.65, 18.26], [-4.8, 7.27, 18.33], [0.0, 3.64, 18.98], [3.53, 3.64, 18.98], [-2.26, 7.27, 19.64], [-4.61, 9.65, 19.71], [2.45, 4.89, 19.71], [-0.1, 8.52, 20.36], [-0.1, 13.29, 20.36], [-2.45, 10.91, 20.43], [-4.69, 7.26, 21.11], [-1.17, 7.28, 21.08], [0.01, 3.64, 21.86], [4.81, 6.02, 21.77], [-2.26, 8.55, 21.73], [2.17, 4.89, 22.45], [2.14, 2.34, 22.47], [-0.1, 7.29, 22.53], [-2.41, 10.93, 23.15], [1.15, 3.63, 23.27], [-4.49, 6.87, 23.93], [0.06, 2.4, 24.05], [0.1, 4.89, 24.04], [-2.53, 8.51, 24.26], [4.67, 6.09, 24.42], [2.33, 3.63, 24.58], [-6.95, 7.24, 25.24], [-3.46, 7.39, 25.33], [2.51, 5.89, 25.83], [-4.74, 8.56, 25.68], [4.86, 6.92, 26.7], [4.66, 7.27, 7.02], [-0.12, 1.23, 7.7], [-0.11, 6.05, 7.69], [2.26, 7.27, 8.56], [5.84, 7.27, 8.37], [0.05, 10.91, 9.17], [-2.29, 5.99, 9.13], [4.76, 8.54, 9.14], [2.27, 12.14, 9.73], [2.27, 9.68, 9.72], [6.87, 7.27, 9.89], [-2.29, 3.64, 10.56], [1.19, 10.91, 10.51], [2.44, 7.27, 11.25], [0.18, 9.65, 11.31], [0.18, 12.17, 11.32], [4.59, 8.52, 11.96], [-2.46, 6.03, 11.96], [2.34, 10.91, 11.91], [-0.02, 7.27, 12.65], [3.52, 7.27, 12.7], [-2.26, 3.64, 13.34], [-4.61, 6.02, 13.41], [2.45, 8.52, 13.41], [-0.1, 4.89, 14.06], [-0.1, 2.38, 14.06], [4.61, 7.27, 14.14], [2.35, 10.91, 14.79], [-1.18, 3.64, 14.79], [0.1, 7.27, 15.44], [-2.26, 2.38, 15.51], [-2.26, 4.89, 15.51], [2.26, 8.52, 16.16], [-4.8, 6.02, 16.16], [-0.1, 3.64, 16.23], [4.71, 7.27, 16.89], [1.18, 7.27, 16.89], [2.45, 10.91, 17.54], [0.1, 13.29, 17.61], [0.1, 8.52, 17.61], [-2.45, 4.89, 18.26], [4.61, 9.65, 18.26], [2.26, 7.27, 18.33], [0.0, 10.91, 18.98], [-3.53, 3.64, 18.98], [4.8, 7.27, 19.64], [2.45, 9.65, 19.71], [-4.61, 4.89, 19.71], [-0.1, 1.25, 20.36], [-0.1, 6.02, 20.36], [-2.45, 3.64, 20.43], [2.35, 7.27, 21.12], [5.89, 7.27, 21.08], [0.02, 10.87, 21.85], [-2.24, 6.04, 21.85], [4.82, 8.51, 21.85], [2.19, 12.11, 22.39], [2.19, 9.63, 22.45], [6.97, 7.26, 22.52], [-2.4, 3.65, 23.23], [1.17, 10.89, 23.24], [2.54, 7.5, 23.95], [0.11, 9.67, 24.05], [0.12, 12.15, 24.01], [4.64, 8.59, 24.88], [-2.23, 6.11, 24.9], [2.32, 10.92, 24.59], [0.12, 7.3, 25.3], [3.61, 7.2, 25.39], [-4.23, 6.16, 26.39], [2.52, 8.25, 26.42], [-2.42, 8.11, 26.62], [-5.33, 7.98, 38.27], [0.32, 3.61, 38.7], [0.31, 3.62, 35.35], [-5.33, 7.98, 35.18], [-5.34, 7.99, 32.0], [0.29, 3.63, 32.23], [0.34, 3.61, 29.24], [-5.44, 8.03, 28.82], [-1.1, 6.52, 38.27], [-2.51, 9.43, 38.7], [-2.51, 9.43, 35.35], [-1.1, 6.52, 35.18], [-1.1, 6.57, 31.95], [-2.5, 9.47, 32.15], [-2.47, 9.31, 29.03], [-0.95, 6.46, 28.77], [0.32, 10.88, 38.27], [5.96, 6.52, 38.7], [5.96, 6.52, 35.35], [0.31, 10.89, 35.18], [0.33, 10.89, 31.71], [5.97, 6.52, 32.19], [5.83, 6.57, 29.13], [0.24, 10.97, 28.45], [4.55, 9.43, 38.27], [-3.92, 5.07, 38.7], [-3.92, 5.07, 35.35], [4.55, 9.43, 35.18], [4.51, 9.44, 31.96], [-3.93, 5.09, 32.12], [-4.0, 5.18, 28.98], [4.59, 9.6, 28.76], [3.14, 5.07, 38.27], [1.73, 7.97, 38.7], [1.72, 7.98, 35.35], [3.14, 5.07, 35.18], [3.13, 5.1, 32.06], [1.71, 8.0, 32.18], [1.8, 8.19, 29.08], [3.1, 5.03, 28.9]], "largest_force_eV_per_A": 0.056}, "notes_on_the_results": {"warnings": ["BaGeF₆'s bare levels, and so the dipole, are those of its partly filled plane, and may be far from a real surface's. So may the line-up, where the crystals hardly bond.", "The Fermi level has reached r²SCAN's own conduction band, whose carriers hold it back, so the barriers are less sure. The edges are read just behind the relaxed atoms."]}, "run_times": ["structure search with the learned potential PET-MAD and D3 (184 atoms): 430 s on 16 vCPUs (Intel Xeon).", "r²SCAN+rVV10 potentials and edges of a bulk crystal in our DFT code (8 atoms): 5 s on 16 vCPUs (AMD EPYC).", "HSE06 band edges of a bulk crystal in our DFT code (8 atoms): 10 s on 16 vCPUs (Intel Xeon).", "r²SCAN+rVV10 relaxation of a slab in our DFT code, 3 runs (40 to 184 atoms): 101 to 1,160 s each on 16 vCPUs (Intel Xeon).", "r²SCAN+rVV10 single point of a slab in our DFT code (184 atoms): 406 s on 60 vCPUs (Intel Xeon).", "r²SCAN+rVV10 single point of a slab in our DFT code, 2 runs (40 to 144 atoms): 40 to 427 s each on 16 vCPUs (Intel Xeon)."]}